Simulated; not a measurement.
{"formula": "TaMo4Se10", "space_group": "P1", "property": "Bader charges", "method": {"name": "r²SCAN+rVV10, with Bader's analysis of the density", "program": "our DFT code", "known_error": "In our tests on over 100 crystals, our DFT code's and VASP's mean charges of an element differed by 0.01 e in the median, and by about 0.3 e at most, in perchlorates, where our DFT code's match a calculation with all the electrons."}, "notes": ["Sites are numbered by element in the order of the structure's list, and are given only where an element's atoms differ by 0.05 e or more.", "A Bader charge is not an oxidation state: in a salt it's usually smaller, and in an alloy it also counts how the atoms share the space.", "Our own script averages the atoms' charges, and gives any maximum of the density on a bond between two like atoms of a non-metal or metalloid to those atoms.", "Electrons between the atoms, as in an electride, count as an atom's unless the density has a maximum there.", "The values leave out spin–orbit coupling."], "values": {"mean_charges_e": {"Ta": 1.65, "Mo": 1.06, "Se": -0.59}, "charges_of_unlike_sites_e": {"Se1": -0.53, "Se2": -0.53, "Se3": -0.63, "Se4": -0.63, "Se5": -0.53, "Se6": -0.53, "Se7": -0.63, "Se8": -0.63, "Se9": -0.63, "Se10": -0.63}, "mean_basin_volumes_Å3": {"Ta": 13.3, "Mo": 14.0, "Se": 24.1}}, "structure": {"cell": {"a": 5.797, "b": 6.688, "c": 8.858, "alpha": 100.91, "beta": 109.1, "gamma": 98.3}, "sites": [["Ta", "1a", 0, 0, 0], ["Mo", "1a", 0.1983, -0.0003, 0.4033], ["Mo", "1a", 0.397, 0, 0.7975], ["Mo", "1a", 0.5999, -0.0003, 0.2025], ["Mo", "1a", 0.795, -0.0001, 0.5968], ["Se", "1a", 0.0612, 0.7436, 0.5495], ["Se", "1a", 0.1979, 0.2559, 0.6517], ["Se", "1a", 0.2688, 0.7418, 0.9485], ["Se", "1a", 0.4061, 0.2575, 0.0517], ["Se", "1a", 0.4607, 0.7434, 0.3481], ["Se", "1a", 0.5973, 0.2557, 0.4505], ["Se", "1a", 0.6592, 0.742, 0.7449], ["Se", "1a", 0.7969, 0.2576, 0.8481], ["Se", "1a", 0.8634, 0.7419, 0.152], ["Se", "1a", 1.0006, 0.2575, 0.2552]], "relaxed_in": "r²SCAN+rVV10", "starting_structure": "a guess, made by putting other elements into another crystal's structure, and relaxing or resizing it with learned potentials"}, "ground_state": {"method": "r²SCAN+rVV10", "program": "our DFT code", "energy_above_hull_meV_per_atom": 6, "magnetic_order": "none"}, "notes_on_the_results": {"notes": ["The remaining notes are on the crystal's structure and ground state.", "The ground state's Fermi level lies about 0.6 eV below a gap of about 0.8 eV, with 1 hole between them for every 15 atoms."]}, "run_times": {"this_property": ["Our DFT code, r²SCAN+rVV10 single point with Bader charges (15 atoms, 300 k-points): 85 s on 16 vCPUs (AMD EPYC)."]}}